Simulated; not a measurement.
{"property": "nucleation of a metal on a surface: a small cluster, flat against heaped", "metal": "In", "atoms": 4, "substrate": "W(110)", "series": ["In clusters on W(110), by the number of atoms", "Clusters of 4 atoms on W(110), by the metal", "Clusters of 4 In atoms, by the substrate"], "slab": "The slab was cut from the bulk crystal, and its lowest 48 atoms are held. Its cell has 96 atoms.", "method": "Plane-wave PAW DFT, with a dipole correction, a 3×3 k-mesh and 0.15 eV of Gaussian smearing, from which the energies are extrapolated to none. r²SCAN+rVV10 (cutoff 450 eV) chose the structures. RPBE (420 eV) and PBEsol (420 eV) relaxed those again wherever they give a value, with no wider search. Each of these has its own lattice constant. In the DFT code each final energy had a search for lower electronic states with collinear spins, which doesn't try every magnetic order. There is no spin–orbit, zero-point or thermal term, and no vibrations were calculated. The free atom is in each method's lowest state, which needn't be the real atom's.", "search": "The learned potentials PET-MAD-S v1.6.0 and PET-OMat-S v1.0.0 (with D3) relaxed 200 random, grown and altered starts, and any that split or came within 4.3 Å of its periodic image was dropped. r²SCAN+rVV10 at 450 eV on a 2×2 k-mesh shifted off Γ began to relax 13 of their low structures, and went on with 7, of which 2 had the full settings. A potential also chose some of the relaxations' steps, but every structure here ends on DFT's own forces (at most 0.06 eV/Å, or 0.08 in the other relaxed methods).", "definitions": "A cluster is heaped if an atom sits on top of others, or stands over 1.2 Å above one and clearly further from the slab, so an upright one counts. Any other is called flat, and can be tilted, puckered or even three-dimensional. Either may be a saddle. One under which a bond of the slab has parted counts apart, as reacted. Reactions, alloying and defects weren't searched for. But for their difference, the energies are of the lower of flat and heaped, and a positive binding is a gain.", "known_errors": "This method missed our own marks against measurements. In r²SCAN+rVV10, dimers' binding on metals had a median error of 47% (0.09 eV; always guessing the measured median gives 34%), too strong in 6 of 14, with the right sign in 10 of 11 changes over 0.1 eV. Lone atoms' binding, nearly all on metals, had a median error of 26% (0.53 eV; always guessing the measured median gives 15%), too strong in 21 of 26, with the right sign in 48 of 62 changes over 0.1 eV. Whether the flat cluster of six is the lower gave the observed wetting in 50 of 59 pairs, and wrongly said 'wets' in 9 and 'does not wet' in 0, while guessing that metals alone are wetted gets 50. No nitride, silica or passivated face was among these. A search of twice the effort from another seed, on 25 random pairs of this sort, ended over 0.1 eV lower for 8 of 129 structures and as much higher for 1 (by at most 1.2 eV, or 11% of that one's binding against free atoms). It found 6 forms that the first hadn't, and missed 3. With a denser mesh (and a metal one layer thicker) or a wider sheet, the binding per atom of 12 clusters of four against free atoms moved by at most 0.09 eV (2%). Heaped less flat moved by at most 0.11 eV (10% of its mean size), but for one case whose new search missed the lowest heap, by 2.0 eV.", "energies_eV": {"heaped less flat, for the whole cluster (positive if flat is lower)": {"r²SCAN+rVV10": 1.15, "RPBE": 0.77, "PBEsol": 1.07}, "binding per atom, against lone adatoms": {"r²SCAN+rVV10": 0.22, "RPBE": 0.13, "PBEsol": 0.23}, "binding of the last atom, against a lone adatom": {"r²SCAN+rVV10": 0.39, "RPBE": 0.24, "PBEsol": 0.39}, "binding per atom, against free atoms": {"r²SCAN+rVV10": 3.57, "RPBE": 2.69, "PBEsol": 3.54}, "binding against two clusters, of 2 and 2 atoms": {"r²SCAN+rVV10": 0.47, "RPBE": 0.29, "PBEsol": 0.44}}, "agreement_on_the_sign": {"heaped less flat, for the whole cluster (positive if flat is lower)": "all 3 methods agree", "binding per atom, against lone adatoms": "all 3 methods agree"}, "structures_in_r²SCAN+rVV10": {"surface_cell_ang": [[10.95, -7.74], [7.3, 10.33]], "flat": {"shape": "planar", "raised_atoms": 0, "distances_between_neighbours_ang": [3.03, 3.03, 3.03, 3.03, 3.45], "each_atom's_nearest_in_the_slab_ang": ["W 2.88, W 2.88, W 3.04", "W 2.79, W 2.93, W 3.19, W 3.19", "W 2.79, W 2.93, W 3.18, W 3.19", "W 2.88, W 2.88, W 3.04"], "heights_over_the_clean_slab's_highest_atom_but_H_ang": [2.39, 2.33, 2.33, 2.39], "largest_move_of_a_slab_atom_but_H_ang": 0.09, "bader_charge_e": 0.12, "atoms'_Hirshfeld_moments_muB": [0.0, 0.0, 0.0, 0.0], "moment_of_the_cell_muB": 0.0, "work_function_eV": 4.69, "binding_within_the_cluster_lifted_off_and_frozen_eV": 4.96, "binding_of_that_frozen_cluster_to_the_slab_eV": 9.3, "distance_to_its_periodic_image_ang": 8.4, "atoms_from_its_middle_ang": ["In 2.03 -1.44 0.03", "In 1.00 1.41 -0.03", "In -1.00 -1.41 -0.03", "In -2.03 1.44 0.03"], "nearest_slab_atoms_ang": ["W -1.87 -2.65 -2.37", "W 1.87 2.65 -2.37", "W -2.77 -0.07 -2.31", "W -0.86 2.64 -2.31", "W 2.77 0.07 -2.31", "W 0.86 -2.63 -2.31", "W 0.00 0.00 -2.40", "W 3.64 -2.57 -2.29", "W -3.64 2.57 -2.29"]}, "heaped": {"shape": "three-dimensional", "raised_atoms": 1, "distances_between_neighbours_ang": [2.9, 2.9, 2.94, 3.31, 3.31, 3.59], "each_atom's_nearest_in_the_slab_ang": ["W 2.76, W 2.91, W 3.15", "W 2.76, W 2.91, W 3.15", "W 2.89, W 2.89, W 2.93", "W 4.49"], "heights_over_the_clean_slab's_highest_atom_but_H_ang": [2.33, 2.33, 2.36, 4.48], "largest_move_of_a_slab_atom_but_H_ang": 0.09, "bader_charge_e": 0.2, "atoms'_Hirshfeld_moments_muB": [0.0, 0.0, 0.0, 0.0], "moment_of_the_cell_muB": 0.0, "work_function_eV": 4.59, "binding_within_the_cluster_lifted_off_and_frozen_eV": 4.72, "binding_of_that_frozen_cluster_to_the_slab_eV": 8.4, "distance_to_its_periodic_image_ang": 9.1, "atoms_from_its_middle_ang": ["In -1.76 -0.95 -0.54", "In 0.31 1.97 -0.54", "In 1.55 -1.09 -0.52", "In -0.10 0.07 1.61"], "nearest_slab_atoms_ang": ["W -2.52 -2.20 -2.89", "W 1.23 3.10 -2.89", "W 0.22 -2.19 -2.84", "W 2.14 0.52 -2.84", "W -0.62 0.44 -2.83", "W 3.01 -2.13 -2.84", "W -1.55 3.05 -2.85", "W -3.39 0.44 -2.85"]}}, "lone_adatom": {"binding_against_the_free_atom_eV": {"r²SCAN+rVV10": 3.35, "RPBE": 2.55, "PBEsol": 3.31}, "in_r²SCAN+rVV10": {"each_atom's_nearest_in_the_slab_ang": ["W 2.80, W 2.80, W 3.15, W 3.16"], "heights_over_the_clean_slab's_highest_atom_but_H_ang": [2.26], "largest_move_of_a_slab_atom_but_H_ang": 0.06, "bader_charge_e": 0.12, "atoms'_Hirshfeld_moments_muB": [0.0], "moment_of_the_cell_muB": 0.0, "work_function_eV": 4.8}}, "free_atom's_unpaired_electrons": {"r²SCAN+rVV10": 1.0, "RPBE": 1.0, "PBEsol": 1.0}, "clean_slab_in_r²SCAN+rVV10": {"work_function_eV": 4.98}, "other_runs": "Those of the lone adatom, the clean slab and the other references are in this pair's record of two atoms, and each smaller cluster's in its own.", "run_times": ["search for a cluster's structures on the learned potential PET-MAD-S v1.6.0 (100 atoms): 421 s on 8 vCPUs (AMD EPYC).", "search for a cluster's structures on the learned potential PET-OMat-S v1.0.0 (100 atoms): 389 s on 8 vCPUs (AMD EPYC).", "r²SCAN+rVV10 points of a first look at a cluster (first steps chosen on PET-MAD-S v1.6.0, corrected to them), in the DFT code, 5 runs (100 atoms): 269 to 804 s each on 8 vCPUs (AMD EPYC 9755, Intel Xeon).", "r²SCAN+rVV10 points of a first look at a cluster (first steps chosen on PET-OMat-S v1.0.0, corrected to them), in the DFT code, 8 runs (100 atoms): 173 to 700 s each on 8 vCPUs (AMD EPYC, AMD EPYC 9755, Intel Xeon).", "r²SCAN+rVV10 points that relax a cluster (first steps chosen on PET-OMat-S v1.0.0, corrected to them), in the DFT code, 3 runs (100 atoms): 402 to 2,431 s each on 8 vCPUs (Intel Xeon).", "r²SCAN+rVV10 points that relax a cluster (first steps chosen on PET-MAD-S v1.6.0, corrected to them), in the DFT code (100 atoms): 640 s on 8 vCPUs (AMD EPYC 9755).", "r²SCAN+rVV10 points that relax a cluster, with the search for lower states (first steps chosen on PET-OMat-S v1.0.0, corrected to them), in the DFT code (100 atoms): 1,204 s on 32 vCPUs (AMD EPYC 9755).", "r²SCAN+rVV10 points that relax a cluster, with the search for lower states (first steps chosen on PET-MAD-S v1.6.0, corrected to them), in the DFT code (100 atoms): 974 s on 32 vCPUs (AMD EPYC 9755).", "RPBE points that relax a cluster, with the search for lower states (first steps chosen on PET-OMat-S v1.0.0, corrected to them), in the DFT code (100 atoms): 599 s on 32 vCPUs (AMD EPYC 9755).", "PBEsol points that relax a cluster, with the search for lower states (first steps chosen on PET-OMat-S v1.0.0, corrected to them), in the DFT code (100 atoms): 428 s on 32 vCPUs (AMD EPYC 9755).", "r²SCAN+rVV10 single points of a cluster lifted off its slab, with the search for lower states, in the DFT code, 2 runs (4 atoms): 217 to 466 s each on 8 vCPUs (AMD EPYC 9755, Intel Xeon).", "RPBE points that relax a cluster, with the search for lower states (first steps chosen on PET-MAD-S v1.6.0, corrected to them), in the DFT code (100 atoms): 478 s on 32 vCPUs (AMD EPYC 9755).", "PBEsol points that relax a cluster, with the search for lower states (first steps chosen on PET-MAD-S v1.6.0, corrected to them), in the DFT code (100 atoms): 519 s on 32 vCPUs (AMD EPYC 9755)."]}